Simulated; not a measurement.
{"formula": "Ag2PdF6", "space_group": "P-31m", "property": "elastic stiffness", "method": {"name": "r²SCAN, from the stresses under strains of about 1% with the atoms relaxed, at 0 K", "program": "dft", "known_error": "In our tests of r²SCAN on semiconductors and insulators without moments, the bulk modulus was typically 6% from the measured one (167 crystals), and the shear modulus 4%, mostly too high (57)."}, "notes": ["The constants are the independent ones, in Voigt's notation, with x along a and y in the plane of a and b.", "The first three moduli are a polycrystal's, as Hill's means of Reuss's and Voigt's bounds, and they give the sound speeds and the Debye temperature. The hydrostatic bulk modulus is a single crystal's, in the limit of zero pressure. The minimum conductivity is Cahill's estimate of what vibrations alone would carry in the same solid fully disordered, at high temperature, and isn't the crystal's.", "An elastically stable crystal can still have unstable vibrations.", "The remaining notes are on the crystal's structure and ground state.", "r²SCAN puts Cu's and Ag's filled d levels too high, so such a compound's gap is typically 1 to 2 eV too narrow, and can close."], "caution": "Some of these results are doubtful; see the notes after them.", "values": {"bulk_modulus_GPa": 76.5, "shear_modulus_GPa": 11.0, "young_modulus_GPa": 31.4, "poisson_ratio": 0.43, "elastically_stable": true, "elastic_constants_GPa": {"C11": 89.2, "C12": 66.0, "C13": 72.2, "C33": 90.9, "C44": 21.1, "C15": 11.3}, "density_g_per_cm3": 5.68, "hydrostatic_bulk_modulus_GPa": 76.4, "bulk_modulus_bounds_GPa": [76.4, 76.7], "shear_modulus_bounds_GPa": [7.3, 14.7], "universal_anisotropy_index": 5.1, "bulk_over_shear_modulus": 6.97, "young_moduli_along_x_y_z_GPa": [17.4, 17.4, 23.7], "linear_compressibilities_along_x_y_z_per_TPa": [5.08, 5.08, 2.93], "longitudinal_sound_speed_km_per_s": 4.01, "transverse_sound_speed_km_per_s": 1.39, "mean_sound_speed_km_per_s": 1.58, "debye_temperature_K": 194, "minimum_lattice_thermal_conductivity_W_per_m_K": 0.64}, "structure": {"cell": {"a": 5.489, "c": 4.889}, "sites": [["Ag", "2c", "1/3", "2/3", 0], ["Pd", "1b", 0, 0, 0.5], ["F", "6k", 0.2909, 0, 0.2701]], "relaxed_in": "r²SCAN", "starting_structure": "a guess, made by putting other elements into another crystal's structure, and relaxing or resizing it with learned potentials"}, "ground_state": {"method": "r²SCAN", "program": "dft", "energy_above_hull_meV_per_atom": 0, "magnetic_order": "none"}, "notes_on_the_results": {"notes": ["The crystal is so anisotropic that its polycrystal's shear modulus, and what follows from that, is only a rough guide.", "The remaining notes are on the crystal's structure and ground state.", "The crystal's relaxation began in space group P-3 with 9 atoms in the primitive cell, and ended within 0.03 Å of the higher symmetry of space group P-31m."]}, "run_times": {"this_property": ["r²SCAN relaxation in a fixed cell for the elastic constants, 4 runs (9 atoms, 150 k-points, 4 steps): 9 to 16 s each on 16 vCPUs (Intel Xeon), summing to 54 s.", "r²SCAN relaxation in a fixed cell for the elastic constants (9 atoms, 150 k-points, 1 step): 14 s on 4 vCPUs (Intel Xeon).", "Together these used 15 vCPU-minutes."]}}